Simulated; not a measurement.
{"formula": "LaScSn", "space_group": "I4/mmm", "property": "a calculation that gave no result", "of": {"calculation": "magnetocrystalline anisotropy", "settings": {"functional": "r2SCAN", "self-consistent": false}}, "method": {"name": "magnetocrystalline anisotropy, for the crystal as relaxed in r²SCAN", "program": "dft"}, "notes": ["The remaining notes are on the crystal's structure and ground state.", "r²SCAN can give a metal moments that are too large, or that the real one lacks, and can choose the wrong order."], "structure": {"cell": {"a": 4.575, "c": 17.012}, "sites": [["La", "4e", 0, 0, 0.1756], ["Sc", "4c", 0, 0.5, 0], ["Sn", "4e", 0, 0, 0.379]], "relaxed_in": "r²SCAN", "starting_structure": "a guess, made by putting other elements into another crystal's structure, and relaxing or resizing it with learned potentials"}, "ground_state": {"method": "r²SCAN", "program": "dft", "energy_above_hull_meV_per_atom": 0, "magnetic_order": "ferromagnetic"}, "notes_on_the_results": {"notes": ["The anisotropy is not settled, since the spins' response to spin–orbit coupling could not be solved."]}, "run_times": {"this_calculation": ["r²SCAN single point with force-theorem magnetic anisotropy, stopped by an error (6 atoms, 243 k-points, spin-polarised): 18 s on 16 vCPUs (AMD EPYC)."]}}